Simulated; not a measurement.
{"material": "Cm InGa₃N₄(010) [wurtzite (11-20)] on P6₃mc ZnO(11-20)", "family": "junctions of semiconductors and insulators", "design": {"substrate": "ZnO", "film": "InGa3N4", "fit": 1}, "method": "One abrupt interface between two stoichiometric slabs in vacuum, at 0 K, with the film strained to the substrate. Indices are on the axes of each space group's standard setting. Each crystal was relaxed beforehand in r²SCAN+rVV10 in VASP. The learned potential PET-MAD ranked its faces and endings, and with D3 chose the arrangement, and but for magnetic metals and some other magnets set the film's thinning and inner displacements and each slab's far face, which DFT holds as they are. r²SCAN+rVV10 in our DFT code (PAW, 480 eV, dipole correction) relaxed up to 6 Å on each side of the interface, and the same atoms of each slab alone, for up to three pairs of endings. The values are those of the pair with the highest work of separation less the cost of its two cuts, which is the potential's less what the bare slabs gain in DFT. Band edges are those of the unstrained bulk crystals in HSE06, plus any spin–orbit shift from r²SCAN in VASP, lined up by the atoms' potentials in each slab's middle, and followed to the interface along any field there.", "check_against_measurements": {"summary": "The valence offsets were compared with published measurements on 103 pairs, whatever face was measured, and the conduction offsets on 40, many of them derived from measured gaps. They were 0.91 and 0.93 eV off (root mean square). Half of the valence offsets were within 0.38 eV, but 19 missed by over 1 eV, and the worst by 3.9 eV. Sorted afterwards, those with a face that is said to be made neutral by a partly filled plane, or with a warning of a field, did no better than predicting no change, and those with a gap of over 6 eV were about 1.2 eV off. The work and the dipole are unchecked. About a fifth of the library was added after this comparison: most of its magnets, ordered alloys and semimetals, every crystal of over 24 atoms, and those with Pr, Nd or a noble gas.", "properties": {"valence offset": {"bar": "missed, with a mean error in a change of 0.92 eV, against a bar of 0.35 and 1.76 for predicting no change", "least_change_taken_as_resolved": "0.95 eV"}, "conduction offset": {"bar": "missed, with a mean error in a change of 0.70 eV, against a bar of 0.35 and 1.42 for predicting no change", "least_change_taken_as_resolved": "0.95 eV"}}}, "known_limit": "Our DFT code often warns that a k-mesh, which is shifted off Γ, lacks the crystal's symmetry. For 107 bulk crystals with that warning, the HSE06 gaps were within 0.1 eV of VASP's. Its effect on the slabs is untested.", "warnings": ["InGa₃N₄ is a small ordered cell, which stands for a crystal whose mixed atoms are usually disordered. Its gap and band edges may differ from a random one's by a few tenths of an eV.", "Nothing tests how far the two crystals would react in time, or whether this interface could be grown. Other faces, endings or oxygen contents can give very different values."], "substrate": {"formula": "ZnO", "space_group": "P6_3mc", "lattice_lengths_A": [3.232, 3.232, 5.202], "face": "(11-20)", "cells_in_the_ending": 1, "outer_planes_before_relaxing": "Zn₂O₂, Zn₂O₂ at 1.6 Å", "on_the_relaxed_bare_face": "each element's outermost atom lies at a depth of 0.0 Å for O and 0.2 Å for Zn", "hse06_gap_eV": 2.52, "r2scan_rvv10_gap_without_spin_orbit_coupling_eV": 1.19, "spin_orbit_coupling_included": true, "bare_ionisation_energy_eV": 7.15, "bare_electron_affinity_eV": 4.63}, "film": {"formula": "InGa3N4", "space_group": "Cm", "lattice_lengths_A": [12.058, 3.263, 5.677], "face": "(010)", "cells_in_the_ending": 1, "outer_planes_before_relaxing": "InGa₃N₄, InGa₃N₄ at 1.6 Å", "on_the_relaxed_bare_face": "each element's outermost atom lies at a depth of 0.0 Å for N, 0.1 Å for In and 0.4 Å for Ga", "note": "The lattice lengths are the unstrained crystal's, and the bare levels the strained film's.", "hse06_gap_eV": 2.19, "r2scan_rvv10_gap_without_spin_orbit_coupling_eV": 1.36, "spin_orbit_coupling_included": true, "bare_ionisation_energy_eV": 6.11, "bare_electron_affinity_eV": 3.92}, "fit": "1 cell of InGa₃N₄(010) on 2 of ZnO(11-20), with [001] along [1-100], in 58.2 Å² and 224 atoms; the film is strained by −1.3% and −2.5% in the plane and +1.5% along its normal", "values": {"valence_offset_eV": 1.0, "conduction_offset_eV": 0.66, "work_of_separation_J_per_m2": 3.34, "shortest_distance_across_A": 1.93, "interface_dipole_eV": -0.04, "alignment": "staggered (type II), with the lower conduction edge in ZnO and the higher valence edge in InGa₃N₄"}, "standard_errors": {}, "definitions": {"valence_offset_eV": "The film's valence edge less the substrate's.", "conduction_offset_eV": "The film's conduction edge less the substrate's.", "work_of_separation_J_per_m2": "The energy to part the interface into two relaxed slabs, with the film still strained.", "shortest_distance_across_A": "The shortest distance between an atom of the substrate and one of the film.", "interface_dipole_eV": "How far joining raises the film's levels against the substrate's, from where a common vacuum level puts them."}, "search": ["the learned potential PET-MAD, with D3's dispersion, relaxed 32 placings, and has a work of separation of 3.30 J/m² for this one", "ZnO ends, before relaxing and in one cell of its face, in Zn₂O₂, Zn₂O₂ at 1.6 Å", "InGa₃N₄ ends, before relaxing and in one cell of its face, in InGa₃N₄, InGa₃N₄ at 1.6 Å", "InGa₃N₄'s indices are on its ordered cell's axes, and its (010) is the (11-20) face of its parent wurtzite"], "other_endings": [], "bonding": "shortest distance across 1.93 Å (N–Zn, the film's atom first); contacts within 1.17 times their covalent radii and 0.7 Å of both atoms' shortest: N–Zn 6.9 per nm² at 1.93–1.98 Å, Ga–O 5.2 per nm² at 1.94 Å, In–O 1.7 per nm² at 2.10 Å", "structure": {"cell_A": [[0.0, 5.598, 0.0], [-10.404, 0.0, 0.0], [0.0, 0.0, 57.6]], "symbols": "Zn Zn O O Zn Zn O O Zn Zn O O Zn Zn O O Zn Zn O O Zn Zn O O Zn Zn O O Zn Zn O O Zn Zn O O Zn Zn O O Zn Zn O O Zn Zn O O Zn Zn O O Zn Zn O O Zn Zn O O Zn Zn O O Zn Zn O O Zn Zn O O Zn Zn O O Zn Zn O O Zn Zn O O Zn Zn O O Zn Zn O O Zn Zn O O Zn Zn O O Zn Zn O O Zn Zn O O Zn Zn O O In Ga Ga Ga N N N N In Ga Ga Ga N N N N In Ga Ga Ga N N N N In Ga Ga Ga N N N N In Ga Ga Ga N N N N In Ga Ga Ga N N N N In Ga Ga Ga N N N N In Ga Ga Ga N N N N In Ga Ga Ga N N N N In Ga Ga Ga N N N N In Ga Ga Ga N N N N In Ga Ga Ga N N N N In Ga Ga Ga N N N N In Ga Ga Ga N N N N", "substrate_atoms": 112, "positions_from_the_learned_potential_A": [[-5.34, 0.71, 6.89], [-2.74, 4.9, 6.9], [-1.96, 0.98, 6.65], [-4.56, 4.63, 6.65], [-5.2, 3.69, 8.22], [-2.6, 1.91, 8.22], [-1.97, 3.76, 8.27], [-4.57, 1.84, 8.27], [-5.21, 0.92, 9.9], [-2.61, 4.68, 9.9], [-1.98, 0.95, 9.87], [-4.58, 4.65, 9.87], [-5.2, 3.73, 11.49], [-2.6, 1.87, 11.49], [-1.97, 3.73, 11.49], [-4.57, 1.87, 11.49], [-5.2, 0.93, 13.1], [-2.6, 4.66, 13.1], [-1.97, 0.93, 13.1], [-4.57, 4.66, 13.1], [-5.2, 3.73, 14.72], [-2.6, 1.87, 14.72], [-1.97, 3.73, 14.72], [-4.57, 1.87, 14.72], [-5.2, 0.93, 16.34], [-2.6, 4.66, 16.34], [-1.97, 0.93, 16.34], [-4.57, 4.66, 16.34], [-5.2, 3.73, 17.95], [-2.6, 1.87, 17.95], [-1.97, 3.73, 17.95], [-4.57, 1.87, 17.95], [-5.2, 0.93, 19.57], [-2.6, 4.66, 19.57], [-1.97, 0.93, 19.57], [-4.57, 4.66, 19.57], [-5.2, 3.73, 21.18], [-2.6, 1.87, 21.18], [-1.97, 3.73, 21.18], [-4.57, 1.87, 21.18], [-5.2, 0.93, 22.79], [-2.6, 4.66, 22.8], [-1.98, 0.93, 22.81], [-4.57, 4.66, 22.79], [-5.22, 3.71, 24.37], [-2.61, 1.88, 24.41], [-1.98, 3.74, 24.43], [-4.58, 1.86, 24.41], [-5.19, 0.9, 26.01], [-2.6, 4.68, 26.04], [-2.0, 0.96, 26.04], [-4.57, 4.64, 25.97], [-5.18, 3.75, 27.61], [-2.62, 1.85, 27.7], [-1.97, 3.76, 27.71], [-4.64, 1.83, 27.69], [-0.14, 0.71, 6.89], [-7.94, 4.9, 6.9], [-7.16, 0.98, 6.65], [-9.76, 4.63, 6.65], [-0.0, 3.69, 8.22], [-7.8, 1.91, 8.22], [-7.17, 3.76, 8.27], [-9.77, 1.84, 8.27], [-0.01, 0.92, 9.9], [-7.81, 4.68, 9.9], [-7.19, 0.95, 9.87], [-9.79, 4.65, 9.87], [-10.4, 3.73, 11.49], [-7.8, 1.87, 11.49], [-7.18, 3.73, 11.49], [-9.78, 1.87, 11.49], [-10.4, 0.93, 13.1], [-7.8, 4.66, 13.1], [-7.18, 0.93, 13.1], [-9.78, 4.66, 13.1], [-10.4, 3.73, 14.72], [-7.8, 1.87, 14.72], [-7.18, 3.73, 14.72], [-9.78, 1.87, 14.72], [-10.4, 0.93, 16.34], [-7.8, 4.66, 16.34], [-7.18, 0.93, 16.34], [-9.78, 4.66, 16.34], [-10.4, 3.73, 17.95], [-7.8, 1.87, 17.95], [-7.18, 3.73, 17.95], [-9.78, 1.87, 17.95], [-10.4, 0.93, 19.57], [-7.8, 4.66, 19.57], [-7.18, 0.93, 19.57], [-9.78, 4.66, 19.57], [-10.4, 3.73, 21.18], [-7.8, 1.87, 21.18], [-7.18, 3.73, 21.18], [-9.78, 1.87, 21.18], [-0.01, 0.92, 22.76], [-7.8, 4.66, 22.8], [-7.17, 0.93, 22.8], [-9.77, 4.67, 22.79], [-0.0, 3.72, 24.38], [-7.8, 1.86, 24.41], [-7.19, 3.73, 24.43], [-9.77, 1.87, 24.36], [-0.03, 0.92, 25.92], [-7.81, 4.68, 26.04], [-7.16, 0.94, 26.02], [-9.79, 4.67, 25.99], [-10.35, 3.75, 27.63], [-7.7, 1.83, 27.7], [-7.19, 3.77, 27.72], [-9.7, 1.89, 27.46], [-5.2, 3.64, 50.8], [-7.85, 2.06, 50.48], [-0.02, 3.47, 50.52], [-2.68, 2.0, 50.42], [-7.23, 3.79, 50.72], [-9.62, 1.86, 50.95], [-1.86, 3.66, 50.6], [-4.45, 1.7, 50.79], [-10.32, 0.87, 49.22], [-2.5, 4.64, 49.07], [-5.13, 0.92, 49.15], [-7.75, 4.66, 49.09], [-2.01, 0.9, 49.02], [-4.42, 4.74, 49.19], [-7.11, 0.93, 49.08], [-9.68, 4.49, 49.07], [-5.12, 3.74, 47.47], [-7.71, 1.85, 47.4], [-10.34, 3.67, 47.42], [-2.59, 1.83, 47.39], [-7.23, 3.74, 47.42], [-9.62, 1.9, 47.49], [-1.91, 3.69, 47.41], [-4.53, 1.71, 47.45], [-10.34, 0.93, 45.79], [-2.49, 4.63, 45.79], [-5.14, 0.89, 45.79], [-7.8, 4.62, 45.79], [-2.04, 0.93, 45.79], [-4.4, 4.73, 45.79], [-7.11, 0.89, 45.79], [-9.73, 4.51, 45.79], [-5.14, 3.72, 44.13], [-7.7, 1.83, 44.13], [-10.34, 3.69, 44.13], [-2.59, 1.82, 44.13], [-7.24, 3.73, 44.13], [-9.6, 1.93, 44.13], [-1.91, 3.69, 44.13], [-4.53, 1.72, 44.13], [-10.34, 0.93, 42.48], [-2.49, 4.63, 42.48], [-5.14, 0.89, 42.48], [-7.8, 4.62, 42.48], [-2.04, 0.93, 42.48], [-4.4, 4.73, 42.48], [-7.11, 0.89, 42.48], [-9.73, 4.51, 42.48], [-5.14, 3.72, 40.82], [-7.7, 1.83, 40.82], [-10.34, 3.69, 40.82], [-2.59, 1.82, 40.82], [-7.24, 3.73, 40.82], [-9.6, 1.93, 40.82], [-1.91, 3.69, 40.82], [-4.53, 1.72, 40.82], [-10.34, 0.93, 39.16], [-2.49, 4.63, 39.16], [-5.14, 0.89, 39.16], [-7.8, 4.62, 39.16], [-2.04, 0.93, 39.16], [-4.4, 4.73, 39.16], [-7.11, 0.89, 39.16], [-9.73, 4.51, 39.16], [-5.14, 3.72, 37.51], [-7.7, 1.83, 37.51], [-10.34, 3.69, 37.51], [-2.59, 1.82, 37.51], [-7.24, 3.73, 37.51], [-9.6, 1.93, 37.51], [-1.91, 3.69, 37.51], [-4.53, 1.72, 37.51], [-10.34, 0.93, 35.85], [-2.49, 4.63, 35.85], [-5.14, 0.89, 35.85], [-7.8, 4.62, 35.85], [-2.04, 0.93, 35.85], [-4.4, 4.73, 35.85], [-7.11, 0.89, 35.85], [-9.73, 4.51, 35.85], [-5.14, 3.72, 34.19], [-7.7, 1.83, 34.19], [-10.34, 3.69, 34.19], [-2.59, 1.82, 34.2], [-7.24, 3.73, 34.2], [-9.6, 1.93, 34.19], [-1.91, 3.69, 34.2], [-4.53, 1.72, 34.19], [-10.33, 0.93, 32.52], [-2.5, 4.63, 32.56], [-5.14, 0.89, 32.54], [-7.79, 4.62, 32.56], [-2.03, 0.93, 32.57], [-4.41, 4.72, 32.52], [-7.11, 0.89, 32.56], [-9.72, 4.52, 32.55], [-5.12, 3.72, 30.83], [-7.7, 1.83, 30.92], [-10.34, 3.71, 30.89], [-2.58, 1.82, 30.92], [-7.22, 3.71, 30.93], [-9.61, 1.95, 30.85], [-1.92, 3.69, 30.9], [-4.51, 1.71, 30.9], [-10.35, 0.92, 29.19], [-2.55, 4.67, 29.31], [-5.16, 0.87, 29.28], [-7.78, 4.65, 29.33], [-2.03, 0.91, 29.32], [-4.45, 4.72, 29.11], [-7.1, 0.87, 29.33], [-9.68, 4.54, 29.28]], "relaxed_positions_A": [[-5.34, 0.71, 6.89], [-2.74, 4.9, 6.9], [-1.96, 0.98, 6.65], [-4.56, 4.63, 6.65], [-5.2, 3.69, 8.22], [-2.6, 1.91, 8.22], [-1.97, 3.76, 8.27], [-4.57, 1.84, 8.27], [-5.21, 0.92, 9.9], [-2.61, 4.68, 9.9], [-1.98, 0.95, 9.87], [-4.58, 4.65, 9.87], [-5.2, 3.73, 11.49], [-2.6, 1.87, 11.49], [-1.97, 3.73, 11.49], [-4.57, 1.87, 11.49], [-5.2, 0.93, 13.1], [-2.6, 4.66, 13.1], [-1.97, 0.93, 13.1], [-4.57, 4.66, 13.1], [-5.2, 3.73, 14.72], [-2.6, 1.87, 14.72], [-1.97, 3.73, 14.72], [-4.57, 1.87, 14.72], [-5.2, 0.93, 16.34], [-2.6, 4.66, 16.34], [-1.97, 0.93, 16.34], [-4.57, 4.66, 16.34], [-5.2, 3.73, 17.95], [-2.6, 1.87, 17.95], [-1.97, 3.73, 17.95], [-4.57, 1.87, 17.95], [-5.2, 0.93, 19.57], [-2.6, 4.66, 19.57], [-1.97, 0.93, 19.57], [-4.57, 4.66, 19.57], [-5.2, 3.73, 21.18], [-2.6, 1.87, 21.18], [-1.97, 3.73, 21.18], [-4.57, 1.87, 21.18], [-5.2, 0.93, 22.8], [-2.6, 4.66, 22.81], [-1.98, 0.93, 22.8], [-4.57, 4.66, 22.79], [-5.22, 3.71, 24.38], [-2.61, 1.88, 24.41], [-1.97, 3.74, 24.43], [-4.58, 1.86, 24.41], [-5.19, 0.9, 26.02], [-2.6, 4.67, 26.05], [-2.0, 0.96, 26.04], [-4.57, 4.64, 25.96], [-5.17, 3.75, 27.61], [-2.62, 1.85, 27.71], [-1.96, 3.76, 27.7], [-4.63, 1.83, 27.68], [-0.14, 0.71, 6.89], [-7.94, 4.9, 6.9], [-7.16, 0.98, 6.65], [-9.76, 4.63, 6.65], [-0.0, 3.69, 8.22], [-7.8, 1.91, 8.22], [-7.17, 3.76, 8.27], [-9.77, 1.84, 8.27], [-0.01, 0.92, 9.9], [-7.81, 4.68, 9.9], [-7.19, 0.95, 9.87], [-9.79, 4.65, 9.87], [-10.4, 3.73, 11.49], [-7.8, 1.87, 11.49], [-7.18, 3.73, 11.49], [-9.78, 1.87, 11.49], [-10.4, 0.93, 13.1], [-7.8, 4.66, 13.1], [-7.18, 0.93, 13.1], [-9.78, 4.66, 13.1], [-10.4, 3.73, 14.72], [-7.8, 1.87, 14.72], [-7.18, 3.73, 14.72], [-9.78, 1.87, 14.72], [-10.4, 0.93, 16.34], [-7.8, 4.66, 16.34], [-7.18, 0.93, 16.34], [-9.78, 4.66, 16.34], [-10.4, 3.73, 17.95], [-7.8, 1.87, 17.95], [-7.18, 3.73, 17.95], [-9.78, 1.87, 17.95], [-10.4, 0.93, 19.57], [-7.8, 4.66, 19.57], [-7.18, 0.93, 19.57], [-9.78, 4.66, 19.57], [-10.4, 3.73, 21.18], [-7.8, 1.87, 21.18], [-7.18, 3.73, 21.18], [-9.78, 1.87, 21.18], [-0.01, 0.92, 22.77], [-7.8, 4.67, 22.81], [-7.17, 0.93, 22.8], [-9.77, 4.67, 22.78], [0.0, 3.72, 24.39], [-7.8, 1.86, 24.42], [-7.19, 3.73, 24.43], [-9.77, 1.87, 24.35], [-0.03, 0.93, 25.92], [-7.81, 4.68, 26.05], [-7.16, 0.94, 26.02], [-9.78, 4.67, 25.99], [-10.34, 3.75, 27.64], [-7.7, 1.83, 27.7], [-7.18, 3.78, 27.71], [-9.69, 1.9, 27.45], [-5.19, 3.65, 50.81], [-7.85, 2.06, 50.48], [-0.02, 3.47, 50.52], [-2.68, 2.0, 50.43], [-7.22, 3.79, 50.73], [-9.62, 1.86, 50.96], [-1.85, 3.66, 50.61], [-4.45, 1.71, 50.8], [-10.31, 0.87, 49.23], [-2.5, 4.64, 49.08], [-5.13, 0.92, 49.16], [-7.75, 4.66, 49.1], [-2.0, 0.9, 49.02], [-4.41, 4.74, 49.19], [-7.1, 0.93, 49.09], [-9.68, 4.49, 49.08], [-5.12, 3.74, 47.48], [-7.71, 1.85, 47.41], [-10.34, 3.67, 47.43], [-2.59, 1.83, 47.4], [-7.23, 3.74, 47.43], [-9.62, 1.9, 47.5], [-1.91, 3.69, 47.42], [-4.52, 1.71, 47.46], [-10.34, 0.93, 45.79], [-2.49, 4.63, 45.79], [-5.13, 0.89, 45.79], [-7.79, 4.62, 45.79], [-2.04, 0.93, 45.79], [-4.4, 4.73, 45.79], [-7.11, 0.89, 45.79], [-9.73, 4.52, 45.79], [-5.13, 3.73, 44.14], [-7.69, 1.83, 44.14], [-10.34, 3.69, 44.14], [-2.59, 1.82, 44.14], [-7.24, 3.73, 44.14], [-9.6, 1.94, 44.14], [-1.9, 3.69, 44.14], [-4.52, 1.72, 44.14], [-10.34, 0.93, 42.48], [-2.49, 4.63, 42.48], [-5.13, 0.89, 42.48], [-7.79, 4.62, 42.48], [-2.04, 0.93, 42.48], [-4.4, 4.73, 42.48], [-7.11, 0.89, 42.48], [-9.73, 4.52, 42.48], [-5.13, 3.73, 40.83], [-7.69, 1.83, 40.83], [-10.34, 3.69, 40.83], [-2.59, 1.82, 40.83], [-7.24, 3.73, 40.83], [-9.6, 1.94, 40.83], [-1.9, 3.69, 40.83], [-4.52, 1.72, 40.83], [-10.34, 0.93, 39.17], [-2.49, 4.63, 39.17], [-5.13, 0.89, 39.17], [-7.79, 4.62, 39.17], [-2.04, 0.93, 39.17], [-4.4, 4.73, 39.17], [-7.11, 0.89, 39.17], [-9.73, 4.52, 39.17], [-5.13, 3.73, 37.51], [-7.69, 1.83, 37.51], [-10.34, 3.69, 37.51], [-2.59, 1.82, 37.51], [-7.24, 3.73, 37.51], [-9.6, 1.94, 37.51], [-1.9, 3.69, 37.51], [-4.52, 1.72, 37.51], [-10.34, 0.93, 35.86], [-2.49, 4.63, 35.86], [-5.13, 0.89, 35.86], [-7.79, 4.62, 35.86], [-2.04, 0.93, 35.86], [-4.4, 4.73, 35.86], [-7.11, 0.89, 35.86], [-9.73, 4.52, 35.86], [-5.13, 3.73, 34.2], [-7.69, 1.83, 34.2], [-10.34, 3.69, 34.2], [-2.59, 1.82, 34.2], [-7.24, 3.73, 34.2], [-9.6, 1.94, 34.2], [-1.9, 3.69, 34.2], [-4.52, 1.72, 34.2], [-10.33, 0.94, 32.53], [-2.5, 4.64, 32.56], [-5.13, 0.89, 32.55], [-7.79, 4.62, 32.56], [-2.03, 0.93, 32.57], [-4.41, 4.73, 32.52], [-7.11, 0.89, 32.57], [-9.72, 4.52, 32.55], [-5.11, 3.73, 30.83], [-7.7, 1.84, 30.93], [-10.34, 3.71, 30.9], [-2.58, 1.82, 30.93], [-7.21, 3.71, 30.93], [-9.61, 1.95, 30.85], [-1.92, 3.69, 30.91], [-4.51, 1.71, 30.9], [-10.34, 0.93, 29.19], [-2.55, 4.67, 29.31], [-5.16, 0.87, 29.28], [-7.78, 4.65, 29.34], [-2.02, 0.91, 29.32], [-4.44, 4.72, 29.11], [-7.1, 0.87, 29.33], [-9.68, 4.54, 29.29]], "largest_force_eV_per_A": 0.059}, "run_times": ["structure search with the learned potential PET-MAD and D3 (224 atoms): 359 s on 16 vCPUs (Intel Xeon).", "r²SCAN+rVV10 potentials and edges of a bulk crystal in our DFT code, 2 runs (4 to 8 atoms): 4 to 13 s each on 16 vCPUs (AMD EPYC).", "HSE06 band edges of a bulk crystal in our DFT code, 2 runs (4 to 8 atoms): 9 to 13 s each on 16 vCPUs (Intel Xeon).", "r²SCAN+rVV10 relaxation of a slab in our DFT code, 3 runs (112 to 224 atoms): 84 to 365 s each on 16 vCPUs (AMD EPYC).", "r²SCAN+rVV10 single point of a slab in our DFT code, 3 runs (112 to 224 atoms): 47 to 244 s each on 16 vCPUs (AMD EPYC)."]}